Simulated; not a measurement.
{"series": "Diffusion of the Si vacancy along grain boundaries of WSi2 (C11b)", "what_changes": "the boundary", "about": "These values are gathered from the members' own records, and the series may have further members that aren't given here. A pair of members is compared in the methods that have both. The methods disagree on it if two put it in opposite orders, each by more than any stated margin, and it's otherwise too close to tell if one is within that margin. Signs are counted likewise. A percentage is null where the mean size is within the margin. Agreement between methods doesn't show that they're right.", "quantities": [{"quantity": "migration barrier in the easiest direction, in eV", "methods_and_checks": ["r²SCAN forms and saddles in the DFT code, from a learned potential's search, with the other methods as single points on those structures, scaled to their own lattices. They're at 0 K, with one defect in a small periodic cell. Each migration barrier counts from the lowest state in its own cell, so a boundary that binds the mover can have a higher one than the crystal and still carry more. A migration barrier leaves out the cost of forming the defect. Antisites weren't sought beside a guest, while one of the host's own defects stands for any small group that was found with that atom less or more. Too few measurements could be compared to pass or fail our migration barriers in conducting compounds. The mean error of r²SCAN was 1.56 eV for 3 loosely measured activation energies of guests in films of TiN (205% of their size, with all of ours too high). Such measurements disagree widely, and a film may have open gaps between its grains."], "members": [{"member": "(103)[010] symmetric tilt boundary"}, {"member": "(211) twin boundary"}, {"member": "(112)[1-10] symmetric tilt boundary"}, {"member": "(114)[1-10] symmetric tilt boundary", "PBEsol": 0.41, "RPBE": 0.4}]}, {"quantity": "segregation energy of the lowest state, in eV (negative where it's bound)"}, {"quantity": "migration barrier in the easiest direction less the perfect crystal's, in eV", "methods_and_checks": ["r²SCAN forms and saddles in the DFT code, from a learned potential's search, with the other methods as single points on those structures, scaled to their own lattices. They're at 0 K, with one defect in a small periodic cell. Each migration barrier counts from the lowest state in its own cell, so a boundary that binds the mover can have a higher one than the crystal and still carry more. A migration barrier leaves out the cost of forming the defect. Antisites weren't sought beside a guest, while one of the host's own defects stands for any small group that was found with that atom less or more. Too few measurements could be compared to pass or fail our migration barriers in conducting compounds. The mean error of r²SCAN was 1.56 eV for 3 loosely measured activation energies of guests in films of TiN (205% of their size, with all of ours too high). Such measurements disagree widely, and a film may have open gaps between its grains."], "members": [{"member": "(103)[010] symmetric tilt boundary"}, {"member": "(211) twin boundary"}, {"member": "(112)[1-10] symmetric tilt boundary"}, {"member": "(114)[1-10] symmetric tilt boundary", "r²SCAN": -0.23, "RPBE": -0.23}]}, {"quantity": "activation energy of that mover's dilute flux in the easiest direction less the perfect crystal's, in eV (with the segregation energy counted)", "methods_and_checks": [{"for": ["(103)[010] symmetric tilt boundary", "(114)[1-10] symmetric tilt boundary"], "about": "r²SCAN forms and saddles in the DFT code, from a learned potential's search, with the other methods as single points on those structures, scaled to their own lattices. They're at 0 K, with one defect in a small periodic cell. Each migration barrier counts from the lowest state in its own cell, so a boundary that binds the mover can have a higher one than the crystal and still carry more. A migration barrier leaves out the cost of forming the defect. Antisites weren't sought beside a guest, while one of the host's own defects stands for any small group that was found with that atom less or more. Too few measurements could be compared to pass or fail our migration barriers in conducting compounds. The mean error of r²SCAN was 1.56 eV for 3 loosely measured activation energies of guests in films of TiN (205% of their size, with all of ours too high). Such measurements disagree widely, and a film may have open gaps between its grains. The perfect crystal's energy, from which a segregation energy counts, is corrected to a cell of 432 sites, by a method's own change there, or else by that of r²SCAN (or RPBE, for RPBE+D4). In MoSi2 and WSi2 a defect's energy can converge slowly with the cell's size. So a weak binding's sign may differ at a lower coverage. "}, {"for": ["(112)[1-10] symmetric tilt boundary"], "about": "r²SCAN forms and saddles in the DFT code, from a learned potential's search, with the other methods as single points on those structures, scaled to their own lattices. They're at 0 K, with one defect in a small periodic cell. Each migration barrier counts from the lowest state in its own cell, so a boundary that binds the mover can have a higher one than the crystal and still carry more. A migration barrier leaves out the cost of forming the defect. Antisites weren't sought beside a guest, while one of the host's own defects stands for any small group that was found with that atom less or more. Too few measurements could be compared to pass or fail our migration barriers in conducting compounds. The mean error of r²SCAN was 1.56 eV for 3 loosely measured activation energies of guests in films of TiN (205% of their size, with all of ours too high). Such measurements disagree widely, and a film may have open gaps between its grains. In MoSi2 and WSi2 a defect's energy can converge slowly with the cell's size. So a weak binding's sign may differ at a lower coverage. For Si sites at this twin the two cells' errors mostly cancel, so the perfect crystal's usual cell is kept. "}], "members": [{"member": "(103)[010] symmetric tilt boundary", "r²SCAN": -0.75, "PBEsol": -0.73, "RPBE": -0.59}, {"member": "(112)[1-10] symmetric tilt boundary", "r²SCAN": -0.64, "PBEsol": -0.71, "RPBE": -0.55}, {"member": "(114)[1-10] symmetric tilt boundary", "r²SCAN": -1.91, "PBEsol": -1.97, "RPBE": -1.72}], "agreement": {"margin": 0.05, "all methods": {"on_each_member's_sign": {"agree": 3, "disagree": 0}, "on_each_pair's_order": {"agree": 2, "disagree": 0, "too_close_to_tell": 1}}, "PBEsol against r²SCAN": {"on_each_member's_sign": {"agree": 3, "disagree": 0}, "on_each_pair's_order": {"agree": 2, "disagree": 0, "too_close_to_tell": 1}, "mean_difference": -0.0367, "mean_absolute_difference_as_percent_of_the_mean_size": 4.5, "mean_absolute_difference_in_changes_between_members_as_percent_of_their_mean_size": 7.1}, "RPBE against r²SCAN": {"on_each_member's_sign": {"agree": 3, "disagree": 0}, "on_each_pair's_order": {"agree": 2, "disagree": 0, "too_close_to_tell": 1}, "mean_difference": 0.147, "mean_absolute_difference_as_percent_of_the_mean_size": 13.3, "mean_absolute_difference_in_changes_between_members_as_percent_of_their_mean_size": 7.9}}}]}